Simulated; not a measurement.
{"formula": "CuS2O7", "space_group": "P-1", "property": "magnetic ground state among collinear orders", "method": {"name": "r²SCAN", "program": "dft", "known_error": "On insulators without a U in our tests, it told rightly whether a magnet has a net moment or is an antiferromagnet in 124 of 135, missed measured ordered moments by 0.4 μB on average, and gave an order to 9 of 22 that really have none. Its competing phases and elements may have used one too. Put on one zero, their energies agreed within 0.13 meV per atom in nine of ten, but about one magnetic run in fifty ended in another state."}, "notes": ["The moments are spins alone, and a site's is that within a sphere whose radius is about 0.4 of its atom's shortest bond.", "A label such as Cu1 counts that element's sites, in the structure's order."], "caution": "Some of these results are doubtful; see the notes after them.", "values": {"magnetic_order": "antiferromagnetic", "kind_of_order_is_decided_in_this_method": true, "net_moment_μB_per_formula_unit": 0.0, "site_moments_μB": {"Cu1": [0.74, -0.74], "Cu2": [0.74, -0.74], "O1": [0.04, -0.04], "O3": [0.04, -0.04], "O5": [0.05, -0.05]}, "list_of_orders": [{"order": "the ground state's order (spins opposed in none of the Cu1–Cu1 pairs at 5.05 Å, all of the Cu1–Cu2 pairs at 5.52 Å, none at 5.61 Å and all of the Cu1–Cu1 pairs at 6.77 Å)", "energy_meV_per_magnetic_atom": -6.0}, {"order": "spins opposed in all of the Cu1–Cu1 pairs at 5.05 Å, none of the Cu1–Cu2 pairs at 5.52 Å, none at 5.61 Å and all of the Cu1–Cu1 pairs at 6.77 Å", "energy_meV_per_magnetic_atom": -5.7}, {"order": "spins opposed in all of the Cu1–Cu1 pairs at 5.05 Å, none of the Cu1–Cu2 pairs at 5.52 Å, all at 5.61 Å and none of the Cu1–Cu1 pairs at 6.77 Å", "energy_meV_per_magnetic_atom": -4.7}, {"order": "parallel spins", "energy_meV_per_magnetic_atom": 0}]}, "structure": {"cell": {"a": 5.047, "b": 6.774, "c": 8.173, "alpha": 88.65, "beta": 89.54, "gamma": 78.04}, "sites": [["Cu", "1a", 0, 0, 0], ["Cu", "1h", 0.5, 0.5, 0.5], ["S", "2i", 0.0448, 0.6339, 0.7415], ["S", "2i", 0.3718, 0.2474, 0.8136], ["O", "2i", 0.0791, 0.2028, 0.1536], ["O", "2i", 0.1444, 0.4676, 0.332], ["O", "2i", 0.1634, 0.1262, 0.8197], ["O", "2i", 0.2229, 0.4736, 0.8715], ["O", "2i", 0.2465, 0.6919, 0.6304], ["O", "2i", 0.4164, 0.8056, 0.0686], ["O", "2i", 0.4533, 0.2697, 0.6438]], "relaxed_in": "r²SCAN", "starting_structure": "a guess, made by putting other elements into another crystal's structure, and relaxing or resizing it with learned potentials"}, "ground_state": {"method": "r²SCAN", "program": "dft", "energy_above_hull_meV_per_atom": 0}, "notes_on_the_results": {"notes": ["By their coarse meshes of k-points, the list's energies can be several meV off.", "Spins are parallel out to 5.05 Å, and opposed in all of the Cu1–Cu2 pairs at 5.52 Å and in none at 5.61 Å. The spins form alternating (0 1 −1) layers, 5.1 Å apart.", "This is the lowest state found from 13 collinear starts. The list's distances and energies, per Cu, are from rougher runs with fewer k-points, on the structure relaxed from parallel spins. With the full k-points, and relaxed only where that promised a gain, this state lies 6.1 meV per Cu below parallel spins. Relaxing this order promised next to no gain, so its structure is the one to which the parallel start relaxed. The list leaves out further states, from −4.5 up.", "Without a U, the gap in r²SCAN of a compound with moments on an open d shell can be several times too narrow."]}}